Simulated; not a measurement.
{"formula": "K5Pb2F13", "space_group": "C2/m", "property": "orbital make-up of the electronic states", "method": {"name": "r²SCAN, with Löwdin's projections of the states", "program": "our DFT code", "known_error": "In our tests on 61 crystals, our DFT code and VASP agreed within 0.05 eV on a centre and 1 point on a share nine times in ten, but another choice of orbitals often changes a share by 10 to 60% of itself, and typically moves a centre by 0.1 eV, or by 0.3 for an early metal's d and 0.7 for a metal's p."}, "notes": ["Our DFT code projects the states on free atoms' orbitals, made orthogonal by Löwdin's method, and our own script averages over energy, so counts and shares are approximate.", "A shell's centre is the mean energy of the middle 80% of its filled states, over all its element's atoms, and its marks are the means around their 10% and 90% points. Its count includes its share of the bonds, so a formally empty shell has one too.", "What a shell has below the lowest energy that is counted, as in the 2s bands of N, O and F, is left out, so its count can be short.", "Energies are from the valence-band top, and states are counted down to −12 eV, or −17 for K 3p and Pb 6s. A shell may have gaps between its marks, so its centre is a mean and needn't be a level. Weight in a distant band can pull a mark far out, and the centre too.", "The shares of the highest filled and the lowest empty state are means over any states that are degenerate with them. Those within 0.3 eV can differ, since a flatter band nearby can outweigh that state.", "The rest of the states lies in shells that aren't named, such as most elements' outer s, or in no orbital, as between the atoms. Most metals' empty p shells aren't projected on, so their neighbours' counts and shares take in part of that weight.", "These states are calculated without spin–orbit coupling, which would split Pb 6p.", "The remaining notes are on the crystal's structure and ground state.", "The gap of a halide in r²SCAN is typically 25 to 35% too narrow, by our tests."], "structure": {"cell": {"a": 12.596, "b": 6.111, "c": 9.145, "beta": 96.8}, "sites": [["K", "2a", 0, 0, 0], ["K", "4i", 0.1527, 0, 0.4291], ["K", "4i", 0.2802, 0, 0.8458], ["Pb", "4i", 0.4255, 0, 0.2629], ["F", "2d", 0, 0.5, 0.5], ["F", "8j", 0.0515, 0.2767, 0.2499], ["F", "8j", 0.1347, 0.2898, 0.9148], ["F", "8j", 0.1762, 0.2797, 0.6415]], "relaxed_in": "r²SCAN", "starting_structure": "a guess, made by putting other elements into another crystal's structure, and relaxing or resizing it with learned potentials"}, "values": {"filled_shells": {"K 3p": {"electrons_per_atom": 6.0, "centre_eV": -9.15, "lower_mark_eV": -9.4, "upper_mark_eV": -9.0}, "Pb 6s": {"electrons_per_atom": 0.8, "centre_eV": -5.79, "lower_mark_eV": -6.1, "upper_mark_eV": -5.5}, "Pb 6p": {"electrons_per_atom": 0.7, "centre_eV": -2.66, "lower_mark_eV": -2.9, "upper_mark_eV": -1.9}, "F 2p": {"electrons_per_atom": 5.6, "centre_eV": -1.1, "lower_mark_eV": -2.8, "upper_mark_eV": -0.3}}, "shares_within_0.3_eV_of_the_valence_band_top_percent": {"F 2p": 99, "the rest": 1}, "shares_within_0.3_eV_of_the_conduction_band_bottom_percent": {"Pb 6s": 41, "F 2p": 40, "the rest": 19}, "shares_of_the_highest_filled_state_percent": {"F 2p": 99, "the rest": 1}, "shares_of_the_lowest_empty_state_percent": {"Pb 6s": 36, "F 2p": 36, "the rest": 27}}, "ground_state": {"method": "r²SCAN", "program": "our DFT code", "energy_above_hull_meV_per_atom": 1, "magnetic_order": "none"}, "notes_on_the_results": {"notes": ["The highest energy at which K 3p holds most of the states is −8.91 eV, and the next band begins 2.80 eV above that."]}, "run_times": {"this_property": ["Our DFT code, r²SCAN single point with density of states (20 atoms, 75 k-points, 600-point k-mesh for the density of states): 28 s on 16 vCPUs (AMD EPYC)."]}}